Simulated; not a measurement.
{"formula": "Cs2ReH9", "space_group": "P-62m", "property": "band gap", "method": {"name": "HSE06, without phonons or spin–orbit coupling, but for the values that name the coupling", "program": "dft", "known_error": "In our tests on crystals other than halides to which it gave 4 to 6 eV, HSE06 missed 14 measured band gaps by 0.4 eV on average, nearly always too narrow, and 28 edges of absorption by as much, either way."}, "notes": ["The change that spin–orbit coupling makes to the gap is from HSE06 made self-consistent with it."], "structure": {"cell": {"a": 10.444, "c": 6.03}, "sites": [["Cs", "3f", 0.41, 0, 0], ["Cs", "3g", 0.7385, 0, 0.5], ["Re", "1a", 0, 0, 0], ["Re", "2d", "1/3", "2/3", 0.5], ["H", "3f", 0.8396, 0, 0], ["H", "6i", 0.1155, 0, 0.1976], ["H", "6k", 0.158, 0.5275, 0.5], ["H", "12l", 0.235, 0.6925, 0.2976]], "relaxed_in": "r²SCAN", "starting_structure": "a guess, made by putting other elements into another crystal's structure, and relaxing or resizing it with learned potentials"}, "values": {"band_gap_eV": 5.91, "gap_type": "indirect", "valence_top_at": "A", "conduction_bottom_at": "Γ", "least_direct_gap_eV": 6.02, "least_direct_gap_at": "Γ", "band_gap_with_spin_orbit_eV": 5.78, "least_direct_gap_with_spin_orbit_eV": 5.86}, "ground_state": {"method": "r²SCAN", "program": "dft", "energy_above_hull_meV_per_atom": 0, "band_gap_eV": 5.26, "band_gap_with_spin_orbit_eV": 5.14, "magnetic_order": "none"}, "notes_on_the_results": {"notes": ["The remaining notes are on the crystal's structure and ground state.", "The crystal's relaxation began in space group Amm2 with 36 atoms in the primitive cell, and ended within 0.03 Å of the higher symmetry of space group P-62m."]}, "run_times": {"this_property": ["HSE06 single point with band energies, 2 runs (36 atoms, 9 k-points): 24 s (bands at 2 k-points) and 45 s (bands at 6 k-points) on 16 vCPUs (Intel Xeon).", "HSE06+SOC single point with band energies (36 atoms, 9 k-points, bands at 2 k-points): 2.4 min on 32 vCPUs (Intel Xeon).", "Together these used 94 vCPU-minutes."]}}